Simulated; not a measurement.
{"material": "amorphous Si₇₂Al₂₈ oxynitride with 13% N", "family": "silicate, aluminate and oxynitride glasses", "design": {"Al": 28, "Mg": 0, "Sr": 0, "La": 0, "Y": 0, "Sc": 0, "Ta": 0, "Ti": 0, "nitrogen": 13}, "nominal_atomic_percent": {"Si": 26.21, "Al": 10.2, "O": 55.32, "N": 8.27}, "method": "One small cell of this glass, which a learned potential quenched from the melt. r²SCAN in the DFT code relaxed the atoms without spin, in a cell whose volume the potential had set, and HSE06 was run on the result. A gap lies between a cell's highest filled and lowest empty levels at Γ, so tail and defect states count. The formation energy is from the elements' crystals and O₂ and N₂ molecules, with no correction. The quench is many orders of magnitude faster than any real melt's, and the glass has no hydrogen or pores, so a deposited film may be denser or lighter. This composition may crystallise, unmix or lose nitrogen when it is really melted.", "check_against_measurements": "None of these values has been checked against measurements.", "atoms_in_the_cell": {"Al": 7, "N": 7, "O": 42, "Si": 21}, "shows_crystalline_order": false, "formation_energy_ev_per_atom": -2.594, "r2scan_gap_ev": 4.038, "hse06_gap_ev": 4.971, "relaxation": {"converged": true, "steps": 6, "energy_change_ev": -0.075, "largest_force_left_ev_per_angstrom": 0.029}, "structure_from_the_learned_potential": {"cubic_cell_side_angstrom": 10.155, "positions_angstrom": {"Al": [[9.478, 8.195, 5.558], [2.033, 6.719, 5.489], [3.546, 2.832, 2.48], [7.365, 1.84, 2.762], [0.96, 9.398, 7.35], [1.421, 3.029, 0.322], [9.04, 7.567, 1.272]], "N": [[7.904, 7.544, 9.898], [3.719, 1.032, 2.267], [9.367, 9.771, 4.59], [9.796, 4.175, 3.944], [1.346, 6.508, 3.756], [1.849, 3.838, 8.865], [2.851, 1.848, 9.993]], "O": [[8.675, 2.239, 5.599], [6.997, 3.541, 2.875], [6.536, 5.114, 0.147], [2.475, 7.253, 9.193], [8.915, 6.289, 2.414], [6.739, 2.523, 9.588], [9.239, 1.726, 2.951], [4.896, 3.707, 1.347], [1.014, 8.042, 6.186], [5.229, 0.481, 9.989], [7.708, 10.071, 8.966], [2.81, 8.836, 3.394], [6.439, 0.972, 3.903], [3.45, 2.241, 7.126], [1.785, 3.179, 2.29], [9.124, 6.655, 4.925], [2.614, 1.006, 4.787], [5.801, 8.579, 4.212], [8.317, 7.775, 7.074], [6.619, 6.142, 8.021], [0.261, 3.865, 6.655], [4.371, 3.769, 3.693], [0.477, 7.12, 0.692], [7.26, 10.128, 6.081], [5.075, 7.295, 9.88], [5.741, 5.976, 3.071], [8.08, 4.789, 6.238], [2.252, 5.52, 6.661], [0.282, 5.96, 8.357], [7.359, 0.933, 1.309], [9.198, 9.174, 1.947], [6.233, 6.506, 5.602], [4.75, 0.185, 5.904], [4.589, 3.767, 8.896], [3.26, 9.223, 0.445], [3.738, 6.853, 4.453], [2.508, 10.043, 7.258], [1.135, 0.442, 2.69], [9.68, 0.167, 7.062], [0.047, 8.544, 8.725], [3.294, 6.895, 1.642], [9.963, 3.255, 1.015]], "Si": [[5.743, 3.738, 10.015], [9.217, 3.784, 5.584], [5.426, 6.999, 4.323], [8.736, 0.632, 5.823], [3.329, 0.851, 6.273], [8.419, 8.598, 8.666], [0.064, 3.133, 2.616], [9.862, 5.926, 3.643], [6.801, 0.905, 9.984], [2.627, 0.272, 3.305], [9.758, 0.057, 3.007], [3.771, 0.611, 0.589], [0.852, 7.121, 9.325], [6.046, 10.036, 4.984], [2.691, 7.258, 3.095], [1.192, 4.773, 7.632], [6.527, 6.577, 9.58], [3.569, 7.662, 0.198], [7.433, 6.239, 6.647], [5.621, 4.35, 2.84], [3.236, 2.86, 8.633]]}}, "structure_relaxed_by_dft": {"cubic_cell_side_angstrom": 10.155, "positions_angstrom": {"Al": [[9.498, 8.207, 5.559], [2.052, 6.704, 5.491], [3.532, 2.851, 2.484], [7.356, 1.854, 2.756], [0.978, 9.383, 7.37], [1.398, 3.019, 0.303], [9.038, 7.56, 1.277]], "N": [[7.903, 7.527, 9.894], [3.736, 1.046, 2.281], [9.36, 9.764, 4.563], [9.778, 4.183, 3.938], [1.325, 6.524, 3.763], [1.843, 3.828, 8.853], [2.833, 1.831, 9.994]], "O": [[8.707, 2.233, 5.606], [6.988, 3.552, 2.893], [6.523, 5.112, 0.129], [2.468, 7.264, 9.212], [8.884, 6.311, 2.448], [6.771, 2.53, 9.614], [9.236, 1.733, 2.936], [4.916, 3.687, 1.36], [1.026, 8.044, 6.187], [5.225, 0.516, 9.978], [7.709, 10.054, 8.987], [2.8, 8.839, 3.361], [6.425, 1.002, 3.907], [3.444, 2.234, 7.114], [1.77, 3.183, 2.281], [9.131, 6.639, 4.974], [2.59, 0.979, 4.803], [5.809, 8.591, 4.198], [8.326, 7.774, 7.08], [6.601, 6.153, 7.995], [0.285, 3.891, 6.63], [4.347, 3.801, 3.696], [0.465, 7.066, 0.702], [7.261, 10.131, 6.077], [5.075, 7.292, 9.878], [5.75, 5.979, 3.073], [8.072, 4.767, 6.267], [2.291, 5.516, 6.67], [0.308, 5.97, 8.341], [7.334, 0.911, 1.324], [9.241, 9.173, 1.915], [6.263, 6.524, 5.578], [4.745, 0.172, 5.889], [4.578, 3.726, 8.911], [3.27, 9.226, 0.472], [3.739, 6.868, 4.45], [2.523, 10.039, 7.289], [1.141, 0.46, 2.684], [9.676, 0.119, 7.038], [0.048, 8.549, 8.756], [3.28, 6.883, 1.634], [9.941, 3.294, 1.001]], "Si": [[5.741, 3.723, 10.012], [9.22, 3.784, 5.587], [5.43, 7.013, 4.311], [8.742, 0.623, 5.799], [3.329, 0.842, 6.276], [8.426, 8.594, 8.673], [0.058, 3.141, 2.599], [9.838, 5.937, 3.664], [6.803, 0.913, 9.992], [2.628, 0.282, 3.305], [9.759, 0.063, 2.99], [3.778, 0.618, 0.601], [0.851, 7.107, 9.346], [6.047, 10.052, 4.973], [2.675, 7.259, 3.086], [1.212, 4.783, 7.625], [6.526, 6.567, 9.558], [3.575, 7.671, 0.206], [7.447, 6.234, 6.629], [5.609, 4.35, 2.854], [3.222, 2.837, 8.628]]}}, "run_times": ["a learned potential's quench at 7 K/ps in LAMMPS, 4 melts to a run, 4 runs (401 atoms): 3,378 to 3,514 s each on 4 vCPUs (AMD EPYC).", "a learned potential's quench of 6 small cells in LAMMPS (77 atoms): 244 s on 4 vCPUs (Intel Xeon).", "r²SCAN relaxation, 6 runs (77 to 82 atoms): 20 to 59 s each on 16 vCPUs (AMD EPYC, Intel Xeon).", "r²SCAN single point, 6 runs (77 to 82 atoms): 5 to 13 s each on 16 vCPUs (AMD EPYC, Intel Xeon).", "HSE06 single point, 6 runs (77 to 82 atoms): 13 to 63 s each on 16 vCPUs (AMD EPYC, Intel Xeon)."]}